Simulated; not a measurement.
{"material": "amorphous Si₄₈La₃₂Mg₂₀ oxide", "family": "silicate, aluminate and oxynitride glasses", "design": {"Al": 0, "Mg": 20, "Sr": 0, "La": 32, "Y": 0, "Sc": 0, "Ta": 0, "Ti": 0, "nitrogen": 0}, "nominal_atomic_percent": {"Si": 18.18, "La": 12.12, "Mg": 7.58, "O": 62.12}, "method": "One small cell of this glass, which a learned potential quenched from the melt. r²SCAN in the DFT code relaxed the atoms without spin, in a cell whose volume the potential had set, and HSE06 was run on the result. A gap lies between a cell's highest filled and lowest empty levels at Γ, so tail and defect states count. The formation energy is from the elements' crystals and O₂ and N₂ molecules, with no correction. The quench is many orders of magnitude faster than any real melt's, and the glass has no hydrogen or pores, so a deposited film may be denser or lighter. This composition may crystallise or unmix when it is really melted.", "check_against_measurements": "None of these values has been checked against measurements.", "atoms_in_the_cell": {"La": 10, "Mg": 6, "O": 51, "Si": 15}, "shows_crystalline_order": false, "formation_energy_ev_per_atom": -3.223, "r2scan_gap_ev": 4.604, "hse06_gap_ev": 5.732, "relaxation": {"converged": true, "steps": 7, "energy_change_ev": -0.119, "largest_force_left_ev_per_angstrom": 0.037}, "structure_from_the_learned_potential": {"cubic_cell_side_angstrom": 10.476, "positions_angstrom": {"La": [[1.518, 2.116, 8.717], [2.919, 4.346, 1.158], [9.957, 2.229, 2.363], [7.434, 4.893, 0.395], [5.64, 0.851, 0.548], [1.29, 4.461, 4.81], [8.053, 5.395, 4.755], [10.474, 8.933, 3.67], [0.125, 8.205, 10.108], [6.936, 0.093, 4.557]], "Mg": [[4.069, 0.043, 6.365], [4.256, 5.614, 6.058], [7.776, 10.133, 7.69], [3.392, 9.872, 3.492], [4.91, 7.97, 0.905], [2.002, 8.042, 6.712]], "O": [[2.235, 8.302, 3.211], [6.765, 7.119, 0.944], [8.92, 8.721, 1.732], [1.507, 10.211, 10.148], [9.178, 8.632, 8.222], [4.835, 9.338, 9.928], [5.81, 6.444, 5.242], [5.347, 7.379, 8.325], [8.065, 1.267, 6.397], [6.102, 3.534, 4.386], [6.251, 9.43, 1.865], [0.3, 1.263, 6.304], [8.491, 2.585, 0.528], [3.409, 9.053, 7.573], [2.313, 10.257, 5.073], [5.568, 3.409, 6.868], [4.553, 7.208, 3.024], [0.783, 0.158, 2.17], [5.01, 9.09, 4.633], [1.578, 2.239, 4.267], [1.837, 2.1, 0.747], [3.49, 5.625, 7.916], [5.394, 3.566, 1.672], [9.318, 0.762, 4.187], [3.439, 0.157, 1.685], [2.62, 5.52, 3.127], [2.899, 6.835, 5.295], [4.765, 2.398, 9.302], [1.266, 4.437, 7.111], [0.532, 4.298, 2.119], [1.167, 6.784, 1.189], [8.178, 8.986, 5.89], [3.678, 3.929, 5.241], [2.762, 1.583, 6.785], [1.851, 4.446, 9.579], [7.8, 4.133, 2.651], [0.237, 8.317, 5.978], [1.29, 6.906, 8.35], [7.148, 7.754, 3.507], [10.028, 6.32, 3.398], [7.585, 0.589, 9.48], [9.361, 5.944, 0.703], [5.695, 4.896, 8.986], [9.425, 3.257, 5.013], [6.828, 1.6, 2.68], [4.09, 6.351, 0.028], [5.775, 9.941, 7.45], [8.894, 6.461, 6.517], [9.804, 2.005, 8.785], [4.911, 1.373, 5.139], [7.347, 3.124, 8.809]], "Si": [[5.643, 7.648, 4.203], [4.617, 6.122, 9.019], [9.257, 8.031, 6.686], [8.382, 1.995, 9.489], [2.994, 6.976, 3.649], [5.759, 3.308, 8.458], [4.836, 8.961, 8.354], [4.925, 2.95, 5.412], [9.37, 1.707, 5.564], [1.83, 5.389, 8.267], [1.768, 1.242, 5.527], [0.025, 5.852, 1.874], [7.397, 8.264, 1.902], [6.481, 3.171, 2.823], [1.946, 0.48, 1.062]]}}, "structure_relaxed_by_dft": {"cubic_cell_side_angstrom": 10.476, "positions_angstrom": {"La": [[1.531, 2.107, 8.698], [2.93, 4.31, 1.194], [9.969, 2.222, 2.335], [7.447, 4.901, 0.364], [5.629, 0.848, 0.535], [1.233, 4.495, 4.842], [8.02, 5.379, 4.794], [0.015, 8.931, 3.691], [0.097, 8.266, 10.151], [6.962, 0.087, 4.55]], "Mg": [[4.063, 0.017, 6.335], [4.248, 5.607, 6.085], [7.793, 10.145, 7.696], [3.419, 9.869, 3.482], [4.911, 7.96, 0.893], [2.009, 7.97, 6.785]], "O": [[2.262, 8.304, 3.241], [6.756, 7.124, 0.939], [8.885, 8.73, 1.783], [1.578, 10.248, 10.094], [9.162, 8.644, 8.197], [4.84, 9.326, 9.904], [5.8, 6.465, 5.305], [5.363, 7.356, 8.329], [8.083, 1.27, 6.374], [6.05, 3.563, 4.34], [6.212, 9.415, 1.904], [0.325, 1.295, 6.292], [8.486, 2.593, 0.52], [3.429, 9.031, 7.557], [2.317, 10.307, 5.015], [5.594, 3.433, 6.84], [4.552, 7.165, 3.044], [0.774, 0.141, 2.098], [5.015, 9.085, 4.637], [1.589, 2.289, 4.249], [1.91, 2.107, 0.75], [3.454, 5.67, 7.924], [5.366, 3.495, 1.626], [9.353, 0.757, 4.167], [3.45, 0.14, 1.675], [2.586, 5.523, 3.131], [2.881, 6.807, 5.311], [4.794, 2.327, 9.232], [1.244, 4.454, 7.153], [0.53, 4.318, 2.103], [1.075, 6.905, 1.272], [8.253, 8.995, 5.813], [3.659, 3.936, 5.268], [2.785, 1.596, 6.76], [1.873, 4.443, 9.625], [7.741, 4.18, 2.612], [0.287, 8.318, 5.996], [1.256, 6.905, 8.419], [7.131, 7.698, 3.521], [10.0, 6.295, 3.445], [7.573, 0.594, 9.48], [9.337, 5.948, 0.732], [5.637, 4.862, 9.006], [9.432, 3.253, 4.982], [6.847, 1.616, 2.694], [4.072, 6.343, 0.034], [5.804, 9.903, 7.422], [8.944, 6.471, 6.479], [9.806, 1.946, 8.802], [4.937, 1.374, 5.14], [7.363, 3.139, 8.805]], "Si": [[5.627, 7.632, 4.221], [4.598, 6.119, 9.023], [9.285, 8.045, 6.669], [8.384, 1.991, 9.491], [2.994, 6.961, 3.672], [5.772, 3.295, 8.441], [4.859, 8.945, 8.331], [4.921, 2.962, 5.403], [9.392, 1.707, 5.541], [1.803, 5.391, 8.323], [1.791, 1.281, 5.503], [10.469, 5.873, 1.905], [7.363, 8.254, 1.925], [6.46, 3.18, 2.791], [1.973, 0.481, 1.033]]}}, "run_times": ["a learned potential's quench at 7 K/ps in LAMMPS, 4 melts to a run, 4 runs (396 to 399 atoms): 3,672 to 4,073 s each on 4 vCPUs (AMD EPYC).", "a learned potential's quench of 6 small cells in LAMMPS (82 atoms): 257 s on 4 vCPUs (AMD EPYC).", "r²SCAN relaxation, 6 runs (79 to 82 atoms): 33 to 76 s each on 16 vCPUs (AMD EPYC, Intel Xeon).", "r²SCAN single point, 6 runs (79 to 82 atoms): 9 to 20 s each on 16 vCPUs (AMD EPYC, Intel Xeon).", "HSE06 single point, 6 runs (79 to 82 atoms): 14 to 29 s each on 16 vCPUs (AMD EPYC, Intel Xeon)."]}